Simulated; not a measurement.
{"series": "Thermal ALD from RuO4 and AlCl3 and then H2", "what_changes": "the film or its face", "about": "These values are gathered from the members' own records, and the series may have further members that aren't given here. A pair of members is compared in the methods that have both. The methods disagree on it if two put it in opposite orders, each by more than any stated margin, and it's otherwise too close to tell if one is within that margin. Signs are counted likewise. A percentage is null where the mean size is within the margin. Agreement between methods doesn't show that they're right.", "quantities": [{"quantity": "the width of the film's window of self-limited growth up to 400 °C, in K (25 for each temperature in it)", "methods_and_checks": ["Our own mean-field simulations of thermal ALD on one face of the film, every 25 °C from 50 to 650 °C, with rate constants from plane-wave DFT: rev-vdW-DF2's structures and vibrations, and each functional's single points. Doses are 10 Pa of the precursor for 2 s and 100 Pa of each co-reactant for 10 s. optB88-vdW is close kin to rev-vdW-DF2, and RPBE has no dispersion, which can give a molecule a false barrier to landing. The model has only the film's own surface and buries free carbon only where a quantity says so, so it can miss the decomposition that ends a real window. It assumes that by-products never return, so that an uphill cycle can run, that a dose of Si or B limits itself, and that just one layer of a compound film can react in a cycle, and mixes freely. It also assumes that H and a co-reactant's own species don't crowd the precursor's, though in DFT's layers they do. Many windows rest on that, so a note gives rev-vdW-DF2's value with shared crowding where it differs. Each cycle has its own list of steps, whose choice can change a carbon-bearing precursor's growth hundreds of times, and decide whether there is any. A full layer can jam, since a step's products need their whole size in it, which can give a false lack of growth. Growth can be very sensitive to those sizes: making one residue 7% smaller cut one cycle's a hundredfold, and giving fragments that differ only in H their own sizes, in place of one, moved some onsets by over 200 K, in several functionals alike. Growth counts as the film's where it's near its composition, the precursor doesn't go on depositing with its residues, and no one foreign solid stays favoured, with over one atom a nm² of its foreign elements on the face, through all the doses (in unlimited growth, the precursor's) of the last cycle, or of most of the last ones where they swing. One usually is after some dose, so a real film may be impure. Growth doesn't count as self-limited where a longer dose of the precursor, or of a co-reactant with Al or Zn, was found to raise the deposit steeply, to several layers. All four functionals put every checked deposition from a halide, a carbonyl or RuO4 too far uphill, by about half of its enthalpy's mean size, so a lack of growth, or etching, may be false even where they agree. This model missed our pass mark against published processes (70% of each outcome right, and temperatures within 50 K, better than guessing their median and 75% in order). So did an earlier version, whose cases guided its changes. It ran at its own doses, on flat faces, and is fitted to no case, but wasn't built blind to any. Growth counted, self-limited or not, at any temperature that the paper tried, unless one foreign solid stayed favoured. The figures are rev-vdW-DF2's. Its new cases are too few for a pass. Of 6 processes that grew the metal, it grew it in 3, but all of those are just old cases with one more dose. In 6 that grew an oxide or a nitride, it grew no metal, but nothing else either. For 7 precursors, its temperatures of decomposition were a mean 219 K from the published ones (42% of the absolute temperature; +162 K with its sign), or 120 K (23%; +40 K) if their carbon can become graphite, against 85 K for guessing their median. Many of the published ones are only upper bounds, and one is disputed. On the old cases, which are no test of the changes, it grew the metal in 19 of the 24 that did (RPBE in 4, and rev-vdW-DF2 in 2 if every adsorbate crowds every other), and wrongly in 3 of the 11 that didn't. It was off by 78 K (16%; +58 K) in 18 lowest reported temperatures of growth, against 47 K for guessing, and by 267 K (50%; +255 K) in 8 of decomposition, or 126 K (24%; +37 K) with graphite, against 86 K. Temperatures outside 50 to 650 °C count as those ends, and without graphite 9 of the 15 precursors didn't decompose below 650 °C. Most of the processes that grew the metal burn the ligands of Ru, Rh or Ir, and none confirms the model's growth from a chloride, or of a silicide or an aluminide. The model also missed our pass mark on published processes for Co, Cu, Ni, Pt, W and four nitrides, with no silicide or aluminide among them. They were listed beforehand, but the model was then changed after runs on closely related cycles, and a few weren't calculated. In rev-vdW-DF2 it grew the metal in 13 of 15 that did (7 if every adsorbate crowds every other, and 4 in RPBE), though two of those were only a Cu precursor's own decomposition. The count stayed at 13 until more of nitrogen's steps were added, which made it 14, but that came after these results had been seen, so the gain is no test. It grew the metal in just 2 of 12 more that had been set aside as poorer tests. It grew a conducting nitride in 2 of 10 that did, and only from 450 °C. Of 28 that gave an oxide, another nitride or nothing, it wrongly grew the conductor in 11 (4 with that crowding), and nothing in 14. With O₂ or O₃ as the only co-reactant, all 12 processes of Co, Cu, Ni and W really gave oxides, but it gave the metal in 7. It was off by a mean 122 K (23% of the absolute temperature; +89 K with its sign) in 11 lowest reported temperatures of growth, most of all on the nitrides, against 79 K for guessing their median. In 11 temperatures of decomposition, many only bounds and none on Cu or Ni, it was off by 264 K (51%; +264 K), or 135 K (26%; +84 K) with graphite, against 66 K. Those figures count as 650 °C the 2 that didn't grow below that, and the 7 that didn't decompose (1 with graphite)."], "members": [{"member": "RuAl(100)", "note": "RuO3 leaves as fast as its vapour pressure in the model allows at 425 to 475 °C in rev-vdW-DF2; 650 °C in r²SCAN+rVV10. That rate is an upper bound, and the pressure can be several powers of ten off, so any etching, onset or end of growth there is unsure. Near or below the simulated amounts of O*, DFT's layers rebuild the face or react, so their saturation is unsure, and a real face may go on reacting.", "rev-vdW-DF2": 0.0, "r²SCAN+rVV10": 0.0, "optB88-vdW": 0.0, "RPBE": 0.0}, {"member": "RuAl(110)", "note": "RuO3 leaves as fast as its vapour pressure in the model allows at 425 to 450 °C in rev-vdW-DF2; 625 to 650 °C in r²SCAN+rVV10; 450 to 475 and 525 °C in optB88-vdW. That rate is an upper bound, and the pressure can be several powers of ten off, so any etching, onset or end of growth there is unsure. Near or below the simulated amounts of O*, DFT's layers rebuild the face or react, so their saturation is unsure, and a real face may go on reacting.", "rev-vdW-DF2": 0.0, "r²SCAN+rVV10": 0.0, "optB88-vdW": 0.0, "RPBE": 0.0}], "agreement": {"margin": 25.0, "all methods but RPBE": {"on_each_member's_sign": {"agree": 0, "disagree": 0, "too_close_to_tell": 2}, "on_each_pair's_order": {"agree": 0, "disagree": 0, "too_close_to_tell": 1}}, "all methods": {"on_each_member's_sign": {"agree": 0, "disagree": 0, "too_close_to_tell": 2}, "on_each_pair's_order": {"agree": 0, "disagree": 0, "too_close_to_tell": 1}}, "r²SCAN+rVV10 against rev-vdW-DF2": {"on_each_member's_sign": {"agree": 0, "disagree": 0, "too_close_to_tell": 2}, "on_each_pair's_order": {"agree": 0, "disagree": 0, "too_close_to_tell": 1}, "mean_difference": 0.0, "mean_absolute_difference_as_percent_of_the_mean_size": null, "mean_absolute_difference_in_changes_between_members_as_percent_of_their_mean_size": null}, "optB88-vdW against rev-vdW-DF2": {"on_each_member's_sign": {"agree": 0, "disagree": 0, "too_close_to_tell": 2}, "on_each_pair's_order": {"agree": 0, "disagree": 0, "too_close_to_tell": 1}, "mean_difference": 0.0, "mean_absolute_difference_as_percent_of_the_mean_size": null, "mean_absolute_difference_in_changes_between_members_as_percent_of_their_mean_size": null}, "RPBE against rev-vdW-DF2": {"on_each_member's_sign": {"agree": 0, "disagree": 0, "too_close_to_tell": 2}, "on_each_pair's_order": {"agree": 0, "disagree": 0, "too_close_to_tell": 1}, "mean_difference": 0.0, "mean_absolute_difference_as_percent_of_the_mean_size": null, "mean_absolute_difference_in_changes_between_members_as_percent_of_their_mean_size": null}}}]}